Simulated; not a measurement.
{"property": "how strain changes a point defect's energies", "host": "hexagonal La2O3", "formula": "La2O3", "defect": "Ge on a site of La paired with Ge on a site of La", "symbol": "Ge_La–Ge_La", "method": "Plane-wave PAW DFT, in a supercell of 120 sites with one k-point away from Γ, Gaussian smearing of 0.01 eV and no symmetry, at 0 K and without vibrations, dispersion or spin–orbit coupling. Each charge starts from its own lowest site, structure and spin, which a search of many sites, rebonded shapes and random moves had found in r²SCAN and HSE06, without strain and with an older build. HSE06 relaxed the atoms to 0.005 eV/Å without strain, and to 0.01 at each strain of the series. DD-r²SCAN and r²SCAN each moved the atoms again, without strain. Each method has its own lattice and elastic constants, and its cutoff's middle is 510 eV in HSE06, 570 eV in DD-r²SCAN and 570 eV in r²SCAN. DD-r²SCAN is a dielectric-dependent global hybrid on r²SCAN, whose 22.5% of exact exchange is the inverse of r²SCAN's optical permittivity. Each relaxed cell was searched for lower electronic states. A strained one starts from the unstrained structure and magnetic order, so another form may come lower under strain. Dipoles come from the stress less the perfect supercell's, averaged over the defect's own symmetry. Charged formation energies have Kumagai and Oba's correction, with r²SCAN's static permittivity and its slope in the strain. Their dipoles take the band edge's own slope, in place of the program's estimated offset.", "known_error": "Against measurements, and as a share of their mean size, HSE06 missed the volumes of 12 dopants in Si, Ge, GaAs and diamond by 20% on average, the pressure shifts of 16 levels in Si, Ge, GaAs and InP by 19%, and the traceless dipoles of 6 defects in Si and diamond by 26%, with every clear sign right. Most of those levels' shifts are largely the band's own. No other host was checked, and so no oxide or nitride.", "definitions": "Strain and stress are positive in tension. The conventional cell's a lies along x and its b in the plane of x and y, and tensors are listed as xx, yy, zz, yz, xz and xy. The elastic dipole is minus the formation energy's slope in the strain, with the atoms' chemical potentials fixed. The relaxation volume is that energy's slope in the pressure, where 1 Å³ is 6.24 meV/GPa. It's the crystal's change of volume at a fixed number of sites. An atom's listed neighbours are only its nearest, and may leave out bonds that are over about a tenth longer. A charged defect's values depend on where its electrons go, and have the Fermi level tied to the valence band's top unless they name the conduction band. Where a strain splits either edge, dipoles and slopes take its mean, while the series takes the highest valence state and the lowest conduction one. In this host two valleys of the valence band's top are nearly level, so its slope is a blend of theirs. Under biaxial strain the crystal is a film on the named plane with a free face, and under uniaxial stress a bar along the named direction with free sides, both by linear elasticity. Slopes are for the printed orientation under each equivalent plane or direction. The series takes at each sign the one that lowers the energy most, as if the defect could turn. Each charge is oriented and turned by itself, so the difference of two charges' printed slopes needn't be a level's. The values hold only for the printed form and its copies under the host's symmetry. Any form on an unlike site or along an unlike bond wasn't strained, though it can lie close in energy and have slopes of the other sign.", "notes": ["At the charge +2: In the search this pair lay above its separated parts at every Fermi level, so it isn't bound, and would last only while they can't move.", "By the search it can also take the charge -4 and +3, at which it wasn't strained.", "At a biaxial strain of -2% in HSE06, the charge -2 may have changed its form, as an atom moved 0.65 Å and its energy is 146 meV lower than the stresses account for."], "host_crystal": {"space_group": "P-3m1", "a_b_c_Å": {"HSE06": [3.919, 3.919, 6.139], "DD-r²SCAN": [3.923, 3.923, 6.111], "r²SCAN": [3.935, 3.935, 6.127]}, "volume_per_atom_Å3": {"HSE06": 16.33, "DD-r²SCAN": 16.29, "r²SCAN": 16.43}, "bulk_modulus_GPa": {"HSE06": 117, "DD-r²SCAN": 121, "r²SCAN": 116}, "elastic_constants_in_HSE06_GPa": {"C11": 215, "C12": 127, "C13": 83, "C14": 35, "C24": -35, "C33": 138, "C44": 63, "C56": 35, "C66": 44}, "band_gap_eV": {"HSE06": 5.28, "DD-r²SCAN": 6.05, "r²SCAN": 4.23}, "gap_under_pressure_meV_per_GPa": {"HSE06": 5.2, "DD-r²SCAN": 3.0, "r²SCAN": 1.8}, "dipole_to_add_per_unit_charge_for_the_conduction_band_in_HSE06_eV": [3.6, 3.6, -1.3, 0.0, 0.0, 0.0]}, "states": [{"charge": 2, "net_spin_μB": 0, "structure_in_HSE06": {"point_group_within_0.1_Å": "-1", "in_words": "One Ge has 4 O at 1.76 to 1.81 Å, and lies 0.28 Å from a site of La, which in the perfect crystal has 7 neighbours at a mean 2.53 Å. A second has the same distances. The host's other largest moves are O by 1.21 Å, O by 1.21 Å, O by 0.77 Å and O by 0.77 Å.", "nearest_atoms_Å": ["Ge -1.23 -0.69 1.55", "Ge 1.23 0.69 -1.54", "O -0.29 -0.17 -1.80", "O 0.29 0.17 1.81", "O -0.92 -2.25 0.74", "O 0.92 2.25 -0.73", "O -2.41 0.35 0.72", "O 2.41 -0.35 -0.70", "O 2.33 1.30 -2.83", "O -2.33 -1.30 2.85"]}, "Bader_charges_and_volumes_in_HSE06": "Ge +2.44 e and 8.1 Å³; Ge +2.44 e and 8.1 Å³; the perfect host's La +2.13 e and 18.6 Å³; the perfect host's O -1.42 e and 14.8 Å³", "elastic_dipole_eV": {"HSE06": [-17.7, -8.1, 6.6, 0.4, -0.1, -9.5], "DD-r²SCAN": [-22.0, -11.9, 5.3, 0.6, 0.3, -10.2], "r²SCAN": [-21.2, -11.7, 6.5, 0.6, 0.2, -9.5]}, "relaxation_volume_Å3": {"HSE06": -1.2, "DD-r²SCAN": -3.8, "r²SCAN": -2.6}, "relaxation_volume_with_the_Fermi_level_at_the_conduction_band_Å3": {"HSE06": 0.5, "DD-r²SCAN": -2.8, "r²SCAN": -2.0}, "slopes_of_the_formation_energy": {"meV_per_%_of_biaxial_strain": {"(0 0 1)": {"HSE06": 338, "DD-r²SCAN": 405, "r²SCAN": 411}}, "meV_per_%_of_strain_under_uniaxial_stress": {"[1 0 0]": {"HSE06": 141, "DD-r²SCAN": 164, "r²SCAN": 161}, "[1 1 0]": {"HSE06": 151, "DD-r²SCAN": 179, "r²SCAN": 173}, "[0 1 0]": {"HSE06": -120, "DD-r²SCAN": -109, "r²SCAN": -97}}}}, {"charge": 0, "net_spin_μB": 0, "structure_in_HSE06": {"point_group_within_0.1_Å": "m", "in_words": "One Ge has 4 O at 1.74 to 1.81 Å, and lies 0.75 Å from a site of La, which in the perfect crystal has 7 neighbours at a mean 2.53 Å. One Ge has 2 O at 1.90 Å and 1 O at 2.06 Å, and lies 0.26 Å from a site of La, which in the perfect crystal has 7 neighbours at a mean 2.53 Å. The host's other largest moves are O by 0.93 Å, O by 0.57 Å, O by 0.57 Å and O by 0.53 Å.", "nearest_atoms_Å": ["Ge -0.99 0.57 -1.29", "Ge 0.99 -0.57 1.27", "O 0.35 -0.20 -2.10", "O -1.08 2.33 -1.41", "O -2.56 -0.24 -1.39", "O -0.66 0.38 0.48", "O 2.38 0.36 0.36", "O 0.88 -2.23 0.37"]}, "Bader_charges_and_volumes_in_HSE06": "Ge +2.44 e and 8.4 Å³; Ge +1.31 e and 15.3 Å³", "elastic_dipole_eV": {"HSE06": [-13.8, -11.3, 3.4, -0.6, 1.1, 2.2], "DD-r²SCAN": [-16.9, -14.4, 2.1, -0.8, 1.3, 2.2], "r²SCAN": [-15.8, -13.5, 2.1, -0.7, 1.2, 2.0]}, "relaxation_volume_Å3": {"HSE06": -3.8, "DD-r²SCAN": -5.8, "r²SCAN": -5.5}, "slopes_of_the_formation_energy": {"meV_per_%_of_biaxial_strain": {"(0 0 1)": {"HSE06": 292, "DD-r²SCAN": 340, "r²SCAN": 319}}, "meV_per_%_of_strain_under_uniaxial_stress": {"[1 0 0], [0 1 0]": {"HSE06": 64, "DD-r²SCAN": 80, "r²SCAN": 74}, "[1 1 0]": {"HSE06": 20, "DD-r²SCAN": 37, "r²SCAN": 35}}}}, {"charge": -2, "net_spin_μB": 0, "structure_in_HSE06": {"point_group_within_0.1_Å": "1", "in_words": "One Ge has 3 O at 1.92 to 1.94 Å, and lies 0.43 Å from a site of La, which in the perfect crystal has 7 neighbours at a mean 2.53 Å. One Ge has 2 O at 1.82 to 1.90 Å and 1 O at 2.09 Å, and lies 0.73 Å from a site of La, which in the perfect crystal has 7 neighbours at a mean 2.53 Å. The host's other largest moves are O by 1.09 Å, O by 1.06 Å, O by 0.55 Å and O by 0.46 Å.", "nearest_atoms_Å": ["Ge 1.32 -1.58 -0.32", "Ge -1.32 1.58 0.32", "O 1.43 -0.27 0.93", "O 2.51 -2.82 0.49", "O -1.09 1.44 2.22", "O -1.39 3.50 0.55", "O -3.04 0.72 0.53", "O 2.79 -0.68 -1.50", "O 0.76 -4.55 -1.68", "O -1.68 -0.91 -1.96", "O 0.65 -1.95 3.39"]}, "Bader_charges_and_volumes_in_HSE06": "Ge +1.29 e and 19.1 Å³; Ge +1.27 e and 17.6 Å³", "elastic_dipole_eV": {"HSE06": [10.9, 8.4, 9.1, 2.6, 5.7, -1.1], "DD-r²SCAN": [8.9, 6.6, 7.9, 2.9, 5.7, -1.1], "r²SCAN": [9.4, 7.3, 6.3, 2.6, 5.3, -1.1]}, "relaxation_volume_Å3": {"HSE06": 12.8, "DD-r²SCAN": 10.4, "r²SCAN": 9.7}, "relaxation_volume_with_the_Fermi_level_at_the_conduction_band_Å3": {"HSE06": 11.1, "DD-r²SCAN": 9.4, "r²SCAN": 9.1}, "slopes_of_the_formation_energy": {"meV_per_%_of_biaxial_strain": {"(0 0 1)": {"HSE06": -83, "DD-r²SCAN": -56, "r²SCAN": -88}}, "meV_per_%_of_strain_under_uniaxial_stress": {"[1 0 0]": {"HSE06": -11, "DD-r²SCAN": -6, "r²SCAN": -13}, "[1 1 0]": {"HSE06": 45, "DD-r²SCAN": 42, "r²SCAN": 34}, "[0 1 0]": {"HSE06": -76, "DD-r²SCAN": -68, "r²SCAN": -71}}}}], "levels": [{"transition": "(+2/0)", "above_the_valence_band_eV": {"HSE06": 2.93, "DD-r²SCAN": 3.41, "r²SCAN": 2.14}, "growth_of_its_distance_from_the_valence_band_meV_per_GPa": {"HSE06": -8, "DD-r²SCAN": -6, "r²SCAN": -9}, "growth_of_its_distance_from_the_conduction_band_meV_per_GPa": {"HSE06": 13, "DD-r²SCAN": 9, "r²SCAN": 11}}, {"transition": "(0/-2)", "notes": ["These charges' lowest forms are different centres, on unlike sites, along unlike axes or with their parts exchanged. So this level and its shifts hold only if the defect can move from one to the other."], "above_the_valence_band_eV": {"HSE06": 3.61, "DD-r²SCAN": 4.15, "r²SCAN": 2.86}, "growth_of_its_distance_from_the_valence_band_meV_per_GPa": {"HSE06": 52, "DD-r²SCAN": 51, "r²SCAN": 48}, "growth_of_its_distance_from_the_conduction_band_meV_per_GPa": {"HSE06": -47, "DD-r²SCAN": -48, "r²SCAN": -46}}], "agreement_of_the_methods": "Each of the defect's volumes and slopes has 3 methods. Of the 20 that aren't close to zero, they differ on the sign of 1 (the volume of the charge +2 at the conduction band), and their range is a median 21% of the largest size. They agree on the order of the charges' volumes.", "series_in_HSE06": {"hydrostatic_pressure": {"volume_change_%": [-1.5, 0.0, 1.5], "pressure_GPa": [1.81, 0.0, -1.7], "band_gap_eV": [5.284, 5.28, 5.272], "charge_+2": {"change_in_formation_energy_meV": [-29, 0, -4], "the_same_at_the_conduction_band_meV": [-20, 0, -19], "mean_distance_from_Ge_to_its_4_nearest_O_Å": [1.782, 1.783, 1.785]}, "charge_0": {"change_in_formation_energy_meV": [-57, 0, 25], "mean_distance_from_Ge_to_its_4_nearest_O_Å": [1.771, 1.773, 1.775], "mean_distance_from_Ge_to_its_3_nearest_O_Å": [1.954, 1.955, 1.954]}, "charge_-2": {"change_in_formation_energy_meV": [118, 0, -158], "mean_distance_from_Ge_to_its_3_nearest_O_Å": [1.931, 1.929, 1.927], "mean_distance_from_Ge_to_its_2_nearest_O_Å": [1.853, 1.856, 1.86]}, "(+2/0)_above_the_valence_band_eV": [2.916, 2.93, 2.944], "(0/-2)_between_different_centres_above_the_valence_band_eV": [3.702, 3.614, 3.523]}, "biaxial_strain_on_(0 0 1)": {"strain_%": [-2.0, -1.0, 0.0, 1.0, 2.0], "stress_GPa": [-5.24, -2.52, 0.0, 2.3, 4.39], "volume_change_per_unit_strain": 0.79, "band_gap_eV": [5.377, 5.353, 5.28, 5.163, 5.05], "rise_of_the_valence_top_beyond_its_mean_slope_meV": [62, 15, 0, 29, 56], "charge_+2": {"change_in_formation_energy_meV": [-704, -346, 0, 352, 610], "the_same_at_the_conduction_band_meV": [-509, -199, 0, 119, 151], "mean_distance_from_Ge_to_its_4_nearest_O_Å": [1.779, 1.782, 1.783, 1.785, 1.785]}, "charge_0": {"change_in_formation_energy_meV": [-714, -325, 0, 257, 439], "mean_distance_from_Ge_to_its_4_nearest_O_Å": [1.765, 1.77, 1.773, 1.777, 1.779], "mean_distance_from_Ge_to_its_3_nearest_O_Å": [1.95, 1.953, 1.955, 1.954, 1.95]}, "charge_-2": {"change_in_formation_energy_meV": [-297, 20, 0, -175, -415], "mean_distance_from_Ge_to_its_3_nearest_O_Å": [1.916, 1.922, 1.929, 1.934, 1.936], "mean_distance_from_Ge_to_its_2_nearest_O_Å": [1.902, 1.851, 1.856, 1.86, 1.862]}, "(+2/0)_above_the_valence_band_eV": [2.925, 2.94, 2.93, 2.882, 2.844], "(0/-2)_between_different_centres_above_the_valence_band_eV": [3.823, 3.787, 3.614, 3.398, 3.187]}, "uniaxial_stress_along_[1 0 0]_unless_another_is_named": {"strain_%": [-1.0, 0.0, 1.0], "stress_GPa": [-0.83, 0.0, 0.81], "volume_change_per_unit_strain": 0.13, "band_gap_eV": [5.257, 5.28, 5.249], "rise_of_the_valence_top_beyond_its_mean_slope_meV": [35, 0, 14], "charge_+2": {"direction": ["[1 1 0]", null, "[0 1 0]"], "change_in_formation_energy_meV": [-92, 0, -116], "the_same_at_the_conduction_band_meV": [-137, 0, -177], "mean_distance_from_Ge_to_its_4_nearest_O_Å": [1.783, 1.783, 1.784]}, "charge_0": {"direction": ["[1 0 0]", null, "[1 1 0]"], "change_in_formation_energy_meV": [-65, 0, 11], "mean_distance_from_Ge_to_its_4_nearest_O_Å": [1.772, 1.773, 1.774], "mean_distance_from_Ge_to_its_3_nearest_O_Å": [1.954, 1.955, 1.955]}, "charge_-2": {"direction": ["[1 1 0]", null, "[0 1 0]"], "change_in_formation_energy_meV": [-124, 0, -115], "mean_distance_from_Ge_to_its_3_nearest_O_Å": [1.927, 1.929, 1.928], "mean_distance_from_Ge_to_its_2_nearest_O_Å": [1.857, 1.856, 1.861]}, "(+2/0)_above_the_valence_band_eV": [2.943, 2.93, 2.993], "(0/-2)_between_different_centres_above_the_valence_band_eV": [3.585, 3.614, 3.551]}}, "run_times": ["HSE06 relaxation and search for lower states of the perfect supercell, in the DFT code (120 atoms): 48 s on one H200.", "HSE06 relaxation and search for lower states, in the DFT code, 4 runs (120 atoms): 33 to 34 s each on one H100.", "HSE06 relaxations and searches for lower states under strain of the perfect supercell, in the DFT code, 5 runs (120 atoms): 47 to 87 s each on one H200.", "HSE06 relaxations and searches for lower states under strain, in the DFT code, 3 runs (120 atoms): 194 to 202 s each on one H100.", "DD-r²SCAN relaxation and search for lower states of the perfect supercell, in the DFT code (120 atoms): 39 s on one H200.", "DD-r²SCAN relaxation and search for lower states, in the DFT code, 3 runs (120 atoms): 43 to 51 s each on one H100.", "r²SCAN relaxation and search for lower states of the perfect supercell, in the DFT code (120 atoms): 177 s on 8 vCPUs (AMD EPYC).", "r²SCAN relaxation and search for lower states, in the DFT code, 3 runs (120 atoms): 277 to 368 s each on 8 vCPUs (AMD EPYC 9755, Intel Xeon 6975P-C)."]}